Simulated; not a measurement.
{"material": "C2/m TaTe₂(20-1) on P4₁2₁2 TeO₂(100)", "family": "metals on semiconductors and insulators", "design": {"substrate": "TeO2", "film": "TaTe2", "fit": 1}, "method": "One abrupt interface between two stoichiometric slabs in vacuum, at 0 K, with the film strained to the substrate. Indices are on the axes of each space group's standard setting. Each crystal was relaxed beforehand in r²SCAN+rVV10 in VASP. The learned potential PET-MAD ranked its faces and endings, and with D3 chose the arrangement, and but for magnetic metals and some other magnets set the film's thinning and inner displacements and each slab's far face, which DFT holds as they are. r²SCAN+rVV10 in our DFT code (PAW, 480 eV, dipole correction) relaxed up to 6 Å on each side of the interface, and the same atoms of each slab alone, for up to three pairs of endings. The values are those of the pair with the highest work of separation less the cost of its two cuts, which is the potential's less what the bare slabs gain in DFT. Band edges are those of the unstrained bulk crystals in HSE06, plus any spin–orbit shift from r²SCAN in VASP, lined up by the atoms' potentials in each slab's middle, and followed to the interface along any field there.", "check_against_measurements": {"summary": "The barriers were compared with published measurements on 249 pairs, whatever face was measured and with a pair's two barriers related by its measured gap, and were 0.45 eV off for electrons and 0.53 for holes (root mean square), with the largest misses on wide gaps. Their differences between two substrates under one metal beat predicting none, though for electrons only narrowly without the gaps of over 5 eV, but those between two metals on one substrate didn't: they were 0.44 eV off against 0.38, though 70% of those measured at 0.2 eV or more had the right sign. The works were compared with those of 62 pairs, mostly from liquid drops on ceramics or glass and then raised by 28% (the median by which the solid metals' calculated surface energies exceed their liquids' measured surface tensions), and were 0.76 J/m² too high on average, most of all on nitrides, SiC and diamond, and their differences were worse than predicting none (1.04 against 0.54 J/m²). The dipole is unchecked. Where two metals' barriers were calculated to differ by 0.65 eV or more, the measured difference was typically a third of that, so a ranking of metals is the calculation's, and may not hold in real contacts. The 25 electron barriers that were calculated at 0.6 eV or less, with 1.5 eV or more for holes, were 0.5 eV too low on average. About a fifth of the library was added after this comparison: most of its magnets, ordered alloys and semimetals, every crystal of over 24 atoms, and those with Pr, Nd or a noble gas. Eleven electron barriers with those metals, seven of them Cr's, were then 0.77 eV off, or 0.43 without Cr on BN, which was 2.2 eV too low. Three more were stopped unfinished.", "properties": {"electron barrier": {"bar": "missed, with an error in a change of substrate of 0.63 eV, against a bar of 0.40 and 1.31 for predicting no change", "least_change_taken_as_resolved": "0.65 eV"}, "hole barrier": {"bar": "missed, with an error in a change of substrate of 0.80 eV, against a bar of 0.40 and 1.71 for predicting no change", "least_change_taken_as_resolved": "0.8 eV"}}, "failed": {"a barrier's change between two metals on one substrate": "an error of 0.44 eV, against a bar of 0.40 and 0.38 for predicting no change", "work of separation": "an error in a change of 1.04 J/m², against a bar of 0.45 and 0.54 for predicting no change"}}, "known_limit": "An outer plane is only partly filled on TeO₂(100) (which keeps Te of a plane of Te₂). Such a face's bare levels may be far from a real surface's, and so may the line-up where the crystals hardly bond. Against measurements of liquid metals on crystals with a gap, this method's works of separation did worse than predicting no change. They are those of ideal, clean faces, and can be many times the measured ones, above all on diamond, SiC and nitrides.", "warnings": ["Nothing tests whether the two crystals would react, or whether this interface could be grown. Other faces, endings or oxygen contents can give very different values."], "substrate": {"formula": "TeO2", "space_group": "P4_12_12", "lattice_lengths_A": [4.776, 4.776, 7.6], "face": "(100)", "cells_in_the_ending": 1, "outer_planes_before_relaxing": "Te, O at 0.5 Å, O₂ at 1.1 Å, O at 1.6 Å", "hse06_gap_eV": 4.13, "r2scan_rvv10_gap_without_spin_orbit_coupling_eV": 3.46, "spin_orbit_coupling_included": true, "bare_ionisation_energy_eV": 6.53, "bare_electron_affinity_eV": 2.41}, "film": {"formula": "TaTe2", "space_group": "C2/m", "lattice_lengths_A": [14.91, 3.671, 9.456], "face": "(20-1)", "cells_in_the_ending": 1, "outer_planes_before_relaxing": "Te₂, Te at 0.6 Å, Ta₃ at 2.0 Å", "note": "The lattice lengths are the unstrained crystal's, and the bare levels the strained film's.", "bare_work_function_eV": 4.98}, "fit": "4 cells of TaTe₂(20-1) on 4 of TeO₂(100), with [010] along [001], in 145.2 Å² and 264 atoms; the film is strained by +3.5% and −1.3% in the plane and −1.2% along its normal", "values": {"electron_barrier_eV": 2.57, "hole_barrier_eV": 1.56, "work_of_separation_J_per_m2": 0.22, "shortest_distance_across_A": 3.43, "interface_dipole_eV": 0.0}, "standard_errors": {}, "definitions": {"electron_barrier_eV": "The substrate's conduction edge less the Fermi level.", "hole_barrier_eV": "The Fermi level less the substrate's valence edge.", "work_of_separation_J_per_m2": "The energy to part the interface into two relaxed slabs, with the film still strained.", "shortest_distance_across_A": "The shortest distance between an atom of the substrate and one of the film.", "interface_dipole_eV": "How far joining raises the film's levels against the substrate's, from where a common vacuum level puts them."}, "search": ["the learned potential PET-MAD, with D3's dispersion, relaxed 32 placings, and has a work of separation of 0.27 J/m² for this one", "TeO₂ ends, before relaxing and in one cell of its face, in Te, O at 0.5 Å, O₂ at 1.1 Å, O at 1.6 Å", "TaTe₂ ends, before relaxing and in one cell of its face, in Te₂, Te at 0.6 Å, Ta₃ at 2.0 Å"], "other_endings": [], "bonding": "shortest distance across 3.43 Å (Te–O, the film's atom first); contacts within 1.17 times their covalent radii and 0.7 Å of both atoms' shortest: none", "structure": {"cell_A": [[0.0, 7.6, 0.0], [-19.104, 0.0, 0.0], [0.0, 0.0, 46.08]], "symbols": "Te O O O O Te Te O O O O Te Te O O O O Te Te O O O O Te Te O O O O Te Te O O O O Te Te O O O O Te Te O O O O Te Te O O O O Te Te O O O O Te Te O O O O Te Te O O O O Te Te O O O O Te Te O O O O Te Te O O O O Te Te O O O O Te Te O O O O Te Te O O O O Te Te O O O O Te Te O O O O Te Te O O O O Te Te O O O O Te Te O O O O Te Te O O O O Te Te O O O O Te Te O O O O Te Te O O O O Te Te O O O O Te Te O O O O Te Te O O O O Te Te O O O O Te Te O O O O Te Te Te Te Ta Ta Ta Te Te Te Te Te Te Ta Ta Ta Te Te Te Te Te Te Ta Ta Ta Te Te Te Te Te Te Ta Ta Ta Te Te Te Te Te Te Ta Ta Ta Te Te Te Te Te Te Ta Ta Ta Te Te Te Te Te Te Ta Ta Ta Te Te Te Te Te Te Ta Ta Ta Te Te Te", "substrate_atoms": 192, "positions_from_the_learned_potential_A": [[-9.65, 7.51, 7.05], [-11.15, 6.4, 7.22], [-12.68, 4.14, 8.02], [-10.27, 1.51, 7.79], [-13.44, 6.99, 8.61], [-12.09, 5.55, 9.0], [-11.85, 2.03, 9.26], [-10.7, 3.41, 9.84], [-13.6, 5.25, 10.44], [-11.21, 0.58, 10.35], [-13.09, 2.41, 10.9], [-14.21, 3.82, 11.51], [-9.68, 0.01, 11.67], [-10.81, 6.19, 12.22], [-12.6, 4.29, 12.77], [-10.21, 1.41, 12.84], [-13.17, 7.11, 13.34], [-12.05, 5.7, 13.89], [-11.83, 1.9, 14.11], [-10.71, 3.31, 14.66], [-13.67, 5.21, 15.16], [-11.28, 0.49, 15.23], [-13.1, 2.39, 15.73], [-14.22, 3.8, 16.28], [-9.66, 0.0, 16.5], [-10.78, 6.19, 17.04], [-12.6, 4.29, 17.54], [-10.21, 1.41, 17.62], [-13.17, 7.11, 18.12], [-12.05, 5.7, 18.67], [-11.83, 1.9, 18.89], [-10.71, 3.31, 19.43], [-13.67, 5.21, 19.93], [-11.28, 0.49, 20.01], [-13.06, 2.38, 20.55], [-14.17, 3.81, 21.12], [-9.64, 0.03, 21.23], [-10.81, 6.24, 21.84], [-12.65, 4.36, 22.41], [-10.21, 1.49, 22.28], [-13.26, 7.1, 22.99], [-11.97, 5.82, 23.51], [-11.8, 1.7, 23.69], [-10.47, 3.11, 24.17], [-13.37, 5.07, 25.18], [-11.18, 0.2, 24.56], [-12.77, 2.22, 25.44], [-14.14, 3.49, 25.76], [-4.88, 7.51, 7.05], [-6.37, 6.4, 7.22], [-7.9, 4.14, 8.02], [-5.49, 1.51, 7.79], [-8.67, 6.99, 8.61], [-7.31, 5.55, 9.0], [-7.08, 2.03, 9.26], [-5.93, 3.41, 9.84], [-8.83, 5.25, 10.44], [-6.43, 0.58, 10.35], [-8.31, 2.41, 10.9], [-9.44, 3.82, 11.51], [-4.91, 0.01, 11.67], [-6.03, 6.19, 12.22], [-7.82, 4.29, 12.77], [-5.43, 1.41, 12.84], [-8.4, 7.11, 13.34], [-7.27, 5.7, 13.89], [-7.05, 1.9, 14.11], [-5.93, 3.31, 14.66], [-8.9, 5.21, 15.16], [-6.51, 0.49, 15.23], [-8.32, 2.39, 15.73], [-9.44, 3.8, 16.28], [-4.88, 0.0, 16.5], [-6.01, 6.19, 17.04], [-7.82, 4.29, 17.54], [-5.43, 1.41, 17.62], [-8.4, 7.11, 18.12], [-7.27, 5.7, 18.67], [-7.05, 1.9, 18.89], [-5.93, 3.31, 19.43], [-8.9, 5.21, 19.93], [-6.51, 0.49, 20.01], [-8.28, 2.4, 20.55], [-9.43, 3.81, 21.1], [-4.9, 0.05, 21.29], [-5.98, 6.23, 21.95], [-7.89, 4.39, 22.42], [-5.52, 1.48, 22.34], [-8.41, 7.22, 22.92], [-7.3, 5.83, 23.53], [-7.03, 1.8, 23.8], [-5.65, 3.23, 24.14], [-8.95, 5.31, 24.95], [-6.46, 0.39, 24.79], [-7.95, 2.67, 25.57], [-9.51, 3.71, 25.74], [-0.1, 7.51, 7.05], [-1.59, 6.4, 7.22], [-3.12, 4.14, 8.02], [-0.72, 1.51, 7.79], [-3.89, 6.99, 8.61], [-2.53, 5.55, 9.0], [-2.3, 2.03, 9.26], [-1.15, 3.41, 9.84], [-4.05, 5.25, 10.44], [-1.66, 0.58, 10.35], [-3.53, 2.41, 10.9], [-4.66, 3.82, 11.51], [-0.13, 0.01, 11.67], [-1.26, 6.19, 12.22], [-3.04, 4.29, 12.77], [-0.66, 1.41, 12.84], [-3.62, 7.11, 13.34], [-2.5, 5.7, 13.89], [-2.28, 1.9, 14.11], [-1.16, 3.31, 14.66], [-4.12, 5.21, 15.16], [-1.73, 0.49, 15.23], [-3.54, 2.39, 15.73], [-4.67, 3.8, 16.28], [-0.11, 0.0, 16.5], [-1.23, 6.19, 17.04], [-3.04, 4.29, 17.54], [-0.66, 1.41, 17.62], [-3.62, 7.11, 18.12], [-2.5, 5.7, 18.67], [-2.28, 1.9, 18.89], [-1.16, 3.31, 19.43], [-4.12, 5.21, 19.93], [-1.73, 0.49, 20.01], [-3.51, 2.4, 20.57], [-4.65, 3.82, 21.11], [-0.1, 0.03, 21.27], [-1.2, 6.2, 21.88], [-3.11, 4.43, 22.42], [-0.73, 1.45, 22.35], [-3.53, 7.31, 22.88], [-2.49, 5.87, 23.51], [-2.23, 1.83, 23.76], [-0.83, 3.25, 24.1], [-4.17, 5.5, 24.8], [-1.69, 0.48, 24.85], [-3.15, 2.87, 25.5], [-4.69, 3.92, 25.66], [-14.43, 7.51, 7.05], [-15.92, 6.4, 7.22], [-17.45, 4.14, 8.02], [-15.04, 1.51, 7.79], [-18.22, 6.99, 8.61], [-16.86, 5.55, 9.0], [-16.63, 2.03, 9.26], [-15.48, 3.41, 9.84], [-18.38, 5.25, 10.44], [-15.98, 0.58, 10.35], [-17.86, 2.41, 10.9], [-18.99, 3.82, 11.51], [-14.46, 0.01, 11.67], [-15.59, 6.19, 12.22], [-17.37, 4.29, 12.77], [-14.98, 1.41, 12.84], [-17.95, 7.11, 13.34], [-16.82, 5.7, 13.89], [-16.61, 1.9, 14.11], [-15.48, 3.31, 14.66], [-18.45, 5.21, 15.16], [-16.06, 0.49, 15.23], [-17.87, 2.39, 15.73], [-18.99, 3.8, 16.28], [-14.44, 0.0, 16.5], [-15.56, 6.19, 17.04], [-17.37, 4.29, 17.54], [-14.98, 1.41, 17.62], [-17.95, 7.11, 18.12], [-16.82, 5.7, 18.67], [-16.61, 1.9, 18.89], [-15.48, 3.31, 19.43], [-18.45, 5.21, 19.93], [-16.06, 0.49, 20.01], [-17.84, 2.4, 20.57], [-18.97, 3.82, 21.11], [-14.47, 7.6, 21.29], [-15.61, 6.18, 21.83], [-17.47, 4.39, 22.46], [-15.07, 1.42, 22.37], [-17.92, 7.25, 22.93], [-16.82, 5.84, 23.53], [-16.58, 1.8, 23.8], [-15.21, 3.22, 24.16], [-18.38, 5.42, 24.96], [-16.01, 0.42, 24.85], [-17.53, 2.72, 25.57], [-19.02, 3.83, 25.7], [-4.11, 6.93, 39.03], [-1.06, 1.23, 38.96], [-16.88, 6.92, 38.54], [-4.75, 1.23, 37.15], [-2.01, 6.92, 37.07], [-18.36, 1.22, 37.0], [-15.78, 1.23, 35.65], [-2.93, 1.22, 35.19], [-19.02, 6.92, 35.12], [-16.6, 6.94, 32.37], [-4.1, 6.92, 32.43], [-0.85, 1.23, 31.91], [-17.4, 1.1, 30.45], [-14.79, 3.57, 30.33], [-2.36, 7.0, 30.38], [-18.92, 6.97, 28.88], [-15.54, 1.33, 28.58], [-3.06, 1.2, 28.43], [-13.66, 5.03, 39.03], [-10.61, 6.93, 38.96], [-7.33, 5.02, 38.54], [-14.3, 6.93, 37.15], [-11.56, 5.02, 37.07], [-8.81, 6.92, 37.0], [-6.23, 6.93, 35.65], [-12.48, 6.92, 35.19], [-9.47, 5.02, 35.12], [-7.26, 4.93, 31.96], [-13.63, 5.05, 32.36], [-10.3, 6.82, 32.05], [-7.94, 7.1, 30.33], [-5.17, 0.9, 30.39], [-11.87, 5.27, 30.34], [-9.31, 4.9, 29.03], [-6.14, 6.85, 28.31], [-12.59, 6.9, 28.27], [-4.11, 3.13, 39.03], [-1.06, 5.03, 38.96], [-16.88, 3.12, 38.54], [-4.75, 5.03, 37.15], [-2.01, 3.12, 37.07], [-18.36, 5.02, 37.0], [-15.78, 5.03, 35.65], [-2.93, 5.02, 35.19], [-19.02, 3.12, 35.12], [-16.75, 3.16, 32.27], [-4.27, 3.14, 32.16], [-0.87, 5.02, 31.8], [-17.39, 5.17, 30.45], [-14.57, 6.73, 30.31], [-2.36, 3.01, 30.36], [-18.87, 3.11, 29.11], [-15.76, 5.17, 28.3], [-2.93, 5.03, 28.5], [-13.66, 1.23, 39.03], [-10.61, 3.12, 38.96], [-7.33, 1.22, 38.54], [-14.3, 3.13, 37.15], [-11.56, 1.22, 37.07], [-8.81, 3.12, 37.0], [-6.23, 3.13, 35.65], [-12.48, 3.12, 35.19], [-9.47, 1.22, 35.12], [-7.14, 1.12, 32.41], [-13.66, 1.32, 31.91], [-10.52, 3.08, 31.78], [-8.15, 2.58, 30.37], [-5.03, 5.38, 30.36], [-11.54, 0.82, 30.27], [-9.35, 1.04, 28.44], [-6.06, 3.11, 28.79], [-12.51, 3.13, 28.72]], "relaxed_positions_A": [[-9.65, 7.51, 7.05], [-11.15, 6.4, 7.22], [-12.68, 4.14, 8.02], [-10.27, 1.51, 7.79], [-13.44, 6.99, 8.61], [-12.09, 5.55, 9.0], [-11.85, 2.03, 9.26], [-10.7, 3.41, 9.84], [-13.6, 5.25, 10.44], [-11.21, 0.58, 10.35], [-13.09, 2.41, 10.9], [-14.21, 3.82, 11.51], [-9.68, 0.01, 11.67], [-10.81, 6.19, 12.22], [-12.6, 4.29, 12.77], [-10.21, 1.41, 12.84], [-13.17, 7.11, 13.34], [-12.05, 5.7, 13.89], [-11.83, 1.9, 14.11], [-10.71, 3.31, 14.66], [-13.67, 5.21, 15.16], [-11.28, 0.49, 15.23], [-13.1, 2.39, 15.73], [-14.22, 3.8, 16.28], [-9.66, 0.0, 16.5], [-10.78, 6.19, 17.04], [-12.6, 4.29, 17.54], [-10.21, 1.41, 17.62], [-13.17, 7.11, 18.12], [-12.05, 5.7, 18.67], [-11.83, 1.9, 18.89], [-10.71, 3.31, 19.43], [-13.67, 5.21, 19.93], [-11.28, 0.49, 20.01], [-13.06, 2.39, 20.55], [-14.18, 3.82, 21.11], [-9.65, 0.02, 21.23], [-10.8, 6.24, 21.87], [-12.66, 4.37, 22.41], [-10.21, 1.46, 22.27], [-13.25, 7.12, 22.96], [-12.0, 5.82, 23.5], [-11.79, 1.71, 23.66], [-10.47, 3.13, 24.15], [-13.48, 5.13, 25.13], [-11.18, 0.26, 24.58], [-12.8, 2.33, 25.38], [-14.23, 3.53, 25.66], [-4.88, 7.51, 7.05], [-6.37, 6.4, 7.22], [-7.9, 4.14, 8.02], [-5.49, 1.51, 7.79], [-8.67, 6.99, 8.61], [-7.31, 5.55, 9.0], [-7.08, 2.03, 9.26], [-5.93, 3.41, 9.84], [-8.83, 5.25, 10.44], [-6.43, 0.58, 10.35], [-8.31, 2.41, 10.9], [-9.44, 3.82, 11.51], [-4.91, 0.01, 11.67], [-6.03, 6.19, 12.22], [-7.82, 4.29, 12.77], [-5.43, 1.41, 12.84], [-8.4, 7.11, 13.34], [-7.27, 5.7, 13.89], [-7.05, 1.9, 14.11], [-5.93, 3.31, 14.66], [-8.9, 5.21, 15.16], [-6.51, 0.49, 15.23], [-8.32, 2.39, 15.73], [-9.44, 3.8, 16.28], [-4.88, 0.0, 16.5], [-6.01, 6.19, 17.04], [-7.82, 4.29, 17.54], [-5.43, 1.41, 17.62], [-8.4, 7.11, 18.12], [-7.27, 5.7, 18.67], [-7.05, 1.9, 18.89], [-5.93, 3.31, 19.43], [-8.9, 5.21, 19.93], [-6.51, 0.49, 20.01], [-8.29, 2.4, 20.54], [-9.43, 3.8, 21.08], [-4.89, 0.04, 21.26], [-5.96, 6.22, 21.93], [-7.88, 4.38, 22.41], [-5.5, 1.46, 22.33], [-8.38, 7.21, 22.89], [-7.28, 5.82, 23.49], [-6.99, 1.79, 23.77], [-5.65, 3.24, 24.11], [-8.92, 5.29, 24.93], [-6.4, 0.42, 24.79], [-7.95, 2.66, 25.54], [-9.49, 3.7, 25.69], [-0.1, 7.51, 7.05], [-1.59, 6.4, 7.22], [-3.12, 4.14, 8.02], [-0.72, 1.51, 7.79], [-3.89, 6.99, 8.61], [-2.53, 5.55, 9.0], [-2.3, 2.03, 9.26], [-1.15, 3.41, 9.84], [-4.05, 5.25, 10.44], [-1.66, 0.58, 10.35], [-3.53, 2.41, 10.9], [-4.66, 3.82, 11.51], [-0.13, 0.01, 11.67], [-1.26, 6.19, 12.22], [-3.04, 4.29, 12.77], [-0.66, 1.41, 12.84], [-3.62, 7.11, 13.34], [-2.5, 5.7, 13.89], [-2.28, 1.9, 14.11], [-1.16, 3.31, 14.66], [-4.12, 5.21, 15.16], [-1.73, 0.49, 15.23], [-3.54, 2.39, 15.73], [-4.67, 3.8, 16.28], [-0.11, 0.0, 16.5], [-1.23, 6.19, 17.04], [-3.04, 4.29, 17.54], [-0.66, 1.41, 17.62], [-3.62, 7.11, 18.12], [-2.5, 5.7, 18.67], [-2.28, 1.9, 18.89], [-1.16, 3.31, 19.43], [-4.12, 5.21, 19.93], [-1.73, 0.49, 20.01], [-3.52, 2.4, 20.56], [-4.66, 3.82, 21.09], [-0.11, 0.03, 21.26], [-1.17, 6.19, 21.88], [-3.1, 4.42, 22.4], [-0.74, 1.42, 22.35], [-3.51, 7.31, 22.83], [-2.49, 5.86, 23.47], [-2.21, 1.83, 23.76], [-0.85, 3.28, 24.07], [-4.17, 5.51, 24.75], [-1.67, 0.54, 24.89], [-3.16, 2.92, 25.51], [-4.7, 3.95, 25.62], [-14.43, 7.51, 7.05], [-15.92, 6.4, 7.22], [-17.45, 4.14, 8.02], [-15.04, 1.51, 7.79], [-18.22, 6.99, 8.61], [-16.86, 5.55, 9.0], [-16.63, 2.03, 9.26], [-15.48, 3.41, 9.84], [-18.38, 5.25, 10.44], [-15.98, 0.58, 10.35], [-17.86, 2.41, 10.9], [-18.99, 3.82, 11.51], [-14.46, 0.01, 11.67], [-15.59, 6.19, 12.22], [-17.37, 4.29, 12.77], [-14.98, 1.41, 12.84], [-17.95, 7.11, 13.34], [-16.82, 5.7, 13.89], [-16.61, 1.9, 14.11], [-15.48, 3.31, 14.66], [-18.45, 5.21, 15.16], [-16.06, 0.49, 15.23], [-17.87, 2.39, 15.73], [-18.99, 3.8, 16.28], [-14.44, 0.0, 16.5], [-15.56, 6.19, 17.04], [-17.37, 4.29, 17.54], [-14.98, 1.41, 17.62], [-17.95, 7.11, 18.12], [-16.82, 5.7, 18.67], [-16.61, 1.9, 18.89], [-15.48, 3.31, 19.43], [-18.45, 5.21, 19.93], [-16.06, 0.49, 20.01], [-17.85, 2.4, 20.57], [-18.98, 3.82, 21.09], [-14.47, 7.59, 21.27], [-15.58, 6.17, 21.82], [-17.47, 4.39, 22.45], [-15.08, 1.4, 22.36], [-17.88, 7.26, 22.89], [-16.82, 5.83, 23.49], [-16.58, 1.79, 23.75], [-15.25, 3.27, 24.06], [-18.41, 5.45, 24.89], [-15.98, 0.52, 24.87], [-17.53, 2.8, 25.54], [-19.04, 3.87, 25.64], [-4.21, 6.99, 39.24], [-1.16, 1.29, 39.18], [-16.98, 6.99, 38.75], [-4.85, 1.29, 37.36], [-2.12, 6.99, 37.29], [-18.46, 1.28, 37.21], [-15.89, 1.29, 35.86], [-3.03, 1.29, 35.4], [-19.12, 6.99, 35.34], [-16.73, 6.98, 32.53], [-4.07, 6.97, 32.62], [-0.9, 1.3, 32.03], [-17.46, 1.26, 30.62], [-14.68, 3.6, 30.56], [-2.36, 6.99, 30.53], [-18.91, 7.0, 29.08], [-15.58, 1.32, 28.79], [-3.04, 1.24, 28.57], [-13.76, 5.09, 39.24], [-10.72, 6.99, 39.18], [-7.43, 5.09, 38.75], [-14.4, 6.99, 37.36], [-11.67, 5.09, 37.29], [-8.91, 6.98, 37.21], [-6.34, 6.99, 35.86], [-12.58, 6.99, 35.4], [-9.57, 5.09, 35.34], [-7.19, 5.08, 32.45], [-13.64, 5.12, 32.62], [-10.39, 7.01, 32.06], [-7.85, 7.0, 30.6], [-5.12, 0.88, 30.55], [-11.91, 5.15, 30.56], [-9.38, 5.13, 29.08], [-6.17, 6.96, 28.45], [-12.61, 7.01, 28.61], [-4.21, 3.19, 39.24], [-1.16, 5.09, 39.18], [-16.98, 3.19, 38.75], [-4.85, 5.09, 37.36], [-2.12, 3.19, 37.29], [-18.46, 5.08, 37.21], [-15.89, 5.09, 35.86], [-3.03, 5.09, 35.4], [-19.12, 3.19, 35.34], [-16.72, 3.21, 32.5], [-4.23, 3.17, 32.31], [-0.89, 5.07, 32.02], [-17.44, 5.12, 30.64], [-14.67, 6.66, 30.57], [-2.37, 3.16, 30.47], [-18.9, 3.16, 29.17], [-15.76, 5.15, 28.51], [-3.01, 5.12, 28.6], [-13.76, 1.29, 39.24], [-10.72, 3.19, 39.18], [-7.43, 1.29, 38.75], [-14.4, 3.19, 37.36], [-11.67, 1.29, 37.29], [-8.91, 3.18, 37.21], [-6.34, 3.19, 35.86], [-12.58, 3.19, 35.4], [-9.57, 1.29, 35.34], [-7.18, 1.28, 32.48], [-13.76, 1.31, 32.29], [-10.5, 3.22, 32.12], [-8.08, 3.14, 30.57], [-5.12, 5.46, 30.54], [-11.8, 1.29, 30.53], [-9.33, 1.25, 28.98], [-6.03, 3.17, 28.91], [-12.56, 3.24, 28.69]], "largest_force_eV_per_A": 0.085}, "run_times": ["structure search with the learned potential PET-MAD and D3 (264 atoms): 1,223 s on 16 vCPUs (AMD EPYC).", "r²SCAN+rVV10 potentials and edges of a bulk crystal in our DFT code (12 atoms): 5 s on 16 vCPUs (AMD EPYC).", "HSE06 band edges of a bulk crystal in our DFT code (12 atoms): 10 s on 16 vCPUs (AMD EPYC).", "r²SCAN+rVV10 relaxation of a slab in our DFT code, 4 runs (72 to 264 atoms): 207 to 4,075 s each on 16 vCPUs (AMD EPYC, Intel Xeon).", "r²SCAN+rVV10 single point of a slab in our DFT code (264 atoms): 251 s on 60 vCPUs (AMD EPYC).", "r²SCAN+rVV10 single point of a slab in our DFT code, 2 runs (72 to 192 atoms): 114 to 328 s each on 16 vCPUs (Intel Xeon)."]}